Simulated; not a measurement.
{"reaction": "Ru(Me-amd)2(CO)2 + AlH(CH3)2 → RuH(Me-amd)(CO)2 + Al(Me-amd)(CH3)2", "what": "Exchange of ligands in the gas: Me-amd on Ru changes places with H on the Al of AlH(CH3)2.", "abbreviations": {"Me-amd": "N,N'-dimethylacetamidinate, C4H9N2"}, "about": "One reaction of two uncharged molecules in the gas. The first is a precursor for atomic layer or chemical vapour deposition, a fragment of one or the product of its earlier exchanges, and the other a co-reactant, etchant, by-product or radical that it may meet. Such reactions run where doses overlap, and are only analogues of those on a surface. The reaction was listed by rule, so the same pair may react faster in another way, and its molecules may never have been made. Each is taken as a monomer, though some, such as BH3 and many of Al's, dimerise. Formulas show which atoms are joined, and no multiple bonds.", "method": {"program": "PySCF 2.15.1, in Gaussian basis sets with density fitting. Elements beyond Kr have scalar-relativistic core potentials, and lighter ones no relativity.", "search": "The learned potential OrbMol-v2 searched each molecule's shapes, conformers and spins. It sought the path from random guesses with the bonds half made, and by drawing the free molecules together, and followed each saddle down on both sides. Isomers of one complex are taken to interconvert freely.", "structures": "The lowest few forms of each molecule and the lowest path's saddles were relaxed in ωB97X-D3(BJ), in def2-TZVP with def2-SVP on C and H. So were that path's intermediates, and the reactants' complex and the deepest one where the potential binds them by over 34 kJ/mol, in one whole spin. That functional also gave the harmonic vibrations (by finite differences), the dipoles, the Mayer bond orders and the Hirshfeld charges, whose free atoms are spherical, spin-restricted Hartree–Fock ones. A structure that is marked as repeated is ωB97X-V's instead, as are its vibrations.", "energies": "Single points on those structures in def2-TZVPD, with no counterpoise correction. ωB97M-V is the main method, and each molecule has the spin that is lowest in it. Open shells are unrestricted, and so is a singlet saddle, pair's complex or molecule with a partly filled d shell, where ωB97X-D3(BJ) finds that lower. Those states were tested for stability only in that functional, from which the others start. The d⁰ molecules of Cr, Ru and Os were tested too, unless a doubt says otherwise, but are taken as open shells only where all four functionals prefer that by 8 kJ/mol or more, since exact exchange favours it. Other singlet molecules are restricted and untested. r²SCAN has no exact exchange, and usually puts barriers too low. Spin–orbit coupling is left out, but for the levels of free O, OH and halogen atoms, which are from separate first-order PBE0 runs in our DFT code.", "thermal_terms": "Ideal gases at 1 bar, of rigid rotors with unscaled harmonic vibrations, each in one conformer. The entropy of modes under about 100 cm⁻¹ is damped by Grimme's formula. All the methods share these terms.", "rates": "Transition-state theory from the free reactants over each saddle, with Eckart's tunnelling. That is in series with their meeting, as hard spheres 5 Å across, and with the products' parting, by detailed balance with such a meeting (or for a single product, with its falling apart at kT/h). They're forward rates, in the limit of high pressure, with any complex in a steady state. An error of 10 kJ/mol changes one eightfold at 300 °C. The shared entropies' error can be tenfold too, and isn't in the spread."}, "known_errors": ["Against measurements on small molecules, ωB97M-V missed three of our five marks. Its reaction enthalpies are off by 7 kJ/mol on average (8%) in 27 cases with no transition metal, which passed, and by 20 (24%) in 14 with one, which missed. Its 16 rates of abstraction are off threefold on average, which passed. Its 12 other rates are off twentyfold, and their changes between like cases by 106%, which missed. The worst are its only two of transition metals: Ti(NMe2)4 with NH3 is ten million times too slow, for no known reason, and Fe(CO)4 with H2, which changes spin, 20,000 times too fast. Its 20 activation energies are off by 7 kJ/mol (42%), which missed. In that order CCSD(T), which lacks that Ti case, is off by 6%, 16%, elevenfold, eightfold and 21%. Four more cases have no calculated rate. Nearly all the rates are of silanes and germanes, and none is of Mo, W, Ru, Rh or Ir, nor of an exchange between centres, a silylation, an addition to an oxo or a transfer of O.", "In 47 random cases with a rate, most of them small, a separate search from other random starts gave one over ten times higher in 1 (2%), by 300,000 times, and over ten times lower in 2.", "DFT refines only the potential's lowest saddle for a stage, unless that fails. "], "molecules": {"Ru(Me-amd)2(CO)2": {"spin": "singlet", "reacting_bonds": ["Ru–N 2.09 Å, order 0.52; summed over that group's 2 donor atoms, 1.02"], "charges_e": ["Ru +0.42"], "dipole_D": 4.55, "symmetry_number": 2}, "AlH(CH3)2": {"spin": "singlet", "reacting_bonds": ["Al–H 1.59 Å, order 0.94"], "charges_e": ["Al +0.55"], "dipole_D": 0.75, "symmetry_number": 2}, "RuH(Me-amd)(CO)2": {"repeated": "So it was repeated in ωB97X-V, which gave any structure and vibrations here. ", "spin": "singlet", "reacting_bonds": ["Ru–H 1.54 Å, order 0.95"], "charges_e": ["Ru +0.34"], "dipole_D": 4.01, "symmetry_number": 1}, "Al(Me-amd)(CH3)2": {"spin": "singlet", "reacting_bonds": ["Al–N 1.94 Å, order 0.64; summed over that group's 2 donor atoms, 1.28"], "charges_e": ["Al +0.49"], "dipole_D": 4.05, "symmetry_number": 2}}, "reaction_enthalpy_at_298_K_kJ_mol": {"ωB97M-V": -128.0, "PW6B95-D3(BJ)": -130.4, "PBE0-D3(BJ)": -130.5, "r²SCAN-D4": -131.4, "range": "3.4 kJ/mol, 3% of their mean size", "signs": "agree"}, "of_which_zero_point_kJ_mol": 5.2, "reaction_entropy_at_298_K_J_mol_K": 6.4, "ωB97M-V_reaction_free_energy_at_1_bar_kJ_mol": {"100 °C": -131.3, "200 °C": -133.3, "300 °C": -135.5, "400 °C": -137.9}, "paths": [{"whole_spin": "singlet", "tries": 316, "path": "The lowest that one search found. A lower one may exist.", "another_search": "Those tries were in two searches, of which the other gave a path that DFT didn't confirm whole.", "stages": [{"no_barrier": "On the potential the free reactants can fall together into an intermediate with both the old and the new bonds with no barrier. ωB97X-D3(BJ) single points at 21 places on that approach, from +8 to -240 kJ/mol over those molecules in their lowest spins, show none over 4 kJ/mol, though one between two of them wouldn't show, and that functional and basis tend to bind more than ωB97M-V does."}, {"saddle_between": "an intermediate with both the old and the new bonds and the products' complex, by descents on the potential, whose saddle is like this one", "imaginary_mode_cm-1": "92i", "enthalpy_over_the_free_reactants_at_298_K_kJ_mol": {"ωB97M-V": -170.4, "PW6B95-D3(BJ)": -165.3, "PBE0-D3(BJ)": -166.2, "r²SCAN-D4": -161.2, "range": "9.2 kJ/mol, 6% of their mean size", "signs": "agree"}, "of_which_zero_point_kJ_mol": 18.5, "entropy_at_298_K_J_mol_K": -230.1, "parting": ["Ru–N 2.14 Å, order 0.44", "Al–H 1.76 Å, order 0.34"], "forming": ["Ru–H 1.65 Å, order 0.57", "Al–N 1.93 Å, order 0.68"], "other_bonds_between_the_two": ["Ru–Al 2.77 Å, order 0.23"], "charge_on_the_first_reactants_atoms_e": 0.16, "structure_Å": "Ru 0.00 0.00 0.00; C 2.65 -1.90 0.35; H 2.09 -2.74 0.80; H 2.80 -2.13 -0.72; H 3.64 -1.85 0.84; N 1.90 -0.68 0.52; C 2.39 0.50 0.82; C 3.79 0.77 1.29; H 4.49 0.66 0.46; H 4.08 0.06 2.08; H 3.88 1.79 1.69; N 1.45 1.44 0.61; C 1.43 2.70 1.33; H 2.29 3.34 1.09; H 0.53 3.25 1.06; H 1.42 2.54 2.43; C -1.25 1.63 -4.20; H -1.65 2.64 -4.41; H -1.95 0.89 -4.62; H -0.31 1.53 -4.76; N -0.98 1.40 -2.79; C -1.94 1.49 -1.87; C -3.33 1.92 -2.28; H -3.57 1.54 -3.28; H -3.40 3.02 -2.32; H -4.10 1.55 -1.59; N -1.64 1.24 -0.61; C -2.56 1.63 0.44; H -1.99 2.01 1.30; H -3.25 2.44 0.14; H -3.16 0.77 0.80; C -0.88 -1.50 -0.69; O -1.39 -2.42 -1.14; C -0.66 -0.27 1.80; O -0.98 -0.49 2.87; Al 0.78 1.69 -2.06; C 0.71 3.61 -1.62; H 1.64 4.02 -1.18; H -0.13 3.91 -0.98; H 0.57 4.13 -2.59; C 2.26 1.18 -3.26; H 2.07 0.24 -3.80; H 3.19 1.04 -2.68; H 2.48 1.96 -4.01; H 0.75 0.03 -1.47"}], "lowest_complexes_found": [{"what": "the products' complex", "enthalpy_over_the_free_reactants_at_298_K_kJ_mol": {"ωB97M-V": -251.2, "PW6B95-D3(BJ)": -235.5, "PBE0-D3(BJ)": -236.6, "r²SCAN-D4": -240.5, "range": "15.7 kJ/mol, 7% of their mean size", "signs": "agree"}, "entropy_at_298_K_J_mol_K": -238.6, "parting": ["Ru–N 2.21 Å, order 0.27; summed over that group's 2 donor atoms, 0.57", "Al–H 3.56 Å, order 0.00"], "forming": ["Ru–H 1.58 Å, order 0.93", "Al–N 1.97 Å, order 0.55"], "other_bonds_between_the_two": ["N–Al 1.91 Å, order 0.73"], "charge_on_the_first_reactants_atoms_e": 0.17}, {"what": "an intermediate with both the old and the new bonds", "enthalpy_over_the_free_reactants_at_298_K_kJ_mol": {"ωB97M-V": -220.3, "PW6B95-D3(BJ)": -215.1, "PBE0-D3(BJ)": -215.4, "r²SCAN-D4": -212.9, "range": "7.4 kJ/mol, 3% of their mean size", "signs": "agree"}, "entropy_at_298_K_J_mol_K": -214.1, "parting": ["Ru–N 2.16 Å, order 0.41", "Al–H 1.74 Å, order 0.36"], "forming": ["Ru–H 1.65 Å, order 0.56", "Al–N 1.90 Å, order 0.72"], "other_bonds_between_the_two": ["Ru–Al 2.84 Å, order 0.25"], "charge_on_the_first_reactants_atoms_e": 0.16}, {"what": "the reactants' complex", "enthalpy_over_the_free_reactants_at_298_K_kJ_mol": {"ωB97M-V": -113.7, "PW6B95-D3(BJ)": -107.9, "PBE0-D3(BJ)": -104.6, "r²SCAN-D4": -104.0, "range": "9.7 kJ/mol, 9% of their mean size", "signs": "agree"}, "entropy_at_298_K_J_mol_K": -216.8, "parting": ["Ru–N 2.09 Å, order 0.47; summed over that group's 2 donor atoms, 0.83", "Al–H 1.61 Å, order 0.91"], "forming": ["Ru–H 3.44 Å, order 0.00", "Al–N 2.03 Å, order 0.43"], "charge_on_the_first_reactants_atoms_e": 0.37}]}], "rates": {"°C": [100, 200, 300, 400], "log10_rate_constant_cm3_per_molecule_and_s": {"ωB97M-V": [-9.5, -9.5, -9.4, -9.4], "PW6B95-D3(BJ)": [-9.5, -9.5, -9.4, -9.4], "PBE0-D3(BJ)": [-9.5, -9.5, -9.4, -9.4], "r²SCAN-D4": [-9.5, -9.5, -9.4, -9.4], "range": [0.0, 0.0, 0.0, 0.0]}, "ωB97M-V_log10_chance_per_collision": [0.0, 0.0, 0.0, 0.0], "ωB97M-V_limited_at_300_°C_by": "the reactants' meeting, so this is only a ceiling, and the need to line up can make the real rate far lower", "ωB97M-V_tunnelling_factor_at_the_highest_saddle": [1.0, 1.0, 1.0, 1.0]}, "doubts": ["Some of these results are doubtful; see the notes after them."], "notes_on_the_results": {"doubts": ["DFT didn't confirm the potential's lowest saddle for a stage of the singlet path, so the one given is from its next, which was up to 39 kJ/mol higher.", "Its highest saddle lies below the free reactants in electronic energy, where transition-state theory overstates the rate."]}, "run_times": ["search over shapes, conformers and spins, with the learned potential OrbMol-v2 (35 atoms): 506 s on 16 vCPUs (AMD EPYC).", "ωB97X-D3(BJ) relaxations and vibrations, and single points in four functionals, in PySCF (35 atoms): 7,007 s on 32 vCPUs (AMD EPYC).", "search over shapes, conformers and spins, with the learned potential OrbMol-v2, 3 runs (10 to 24 atoms): 15 to 134 s each on 4 vCPUs (AMD EPYC).", "ωB97X-D3(BJ) relaxations and vibrations, and single points in four functionals, in PySCF (10 atoms): 106 s on 4 vCPUs (AMD EPYC).", "ωB97X-D3(BJ) relaxations and vibrations, and single points in four functionals, in PySCF (21 atoms): 1,867 s on 16 vCPUs (AMD EPYC).", "ωB97X-D3(BJ) relaxations and vibrations, and single points in four functionals, in PySCF (24 atoms): 1,838 s on 8 vCPUs (AMD EPYC).", "search for a reaction's path, with the learned potential OrbMol-v2, 2 runs (45 atoms): 3,976 to 4,161 s each on 16 vCPUs (AMD EPYC).", "ωB97X-D3(BJ) saddle search and vibrations, and single points in four functionals, in PySCF (45 atoms): 12,326 s on 32 vCPUs (AMD EPYC).", "a saddle search in PySCF, with no result as it passed its time limit, 2 runs: 60,004 s each on 32 vCPUs (AMD EPYC).", "a saddle search in PySCF, with no result as it passed its time limit: 60,004 s on 60 vCPUs (Intel Xeon).", "ωB97X-D3(BJ) relaxation of a complex, its vibrations, and single points in four functionals, in PySCF, 6 runs (45 atoms): 15,947 to 26,645 s each on 32 vCPUs (AMD EPYC, Intel Xeon).", "search for a reaction's path, with the learned potential OrbMol-v2 (45 atoms): 3,358 s on 32 vCPUs (AMD EPYC).", "ωB97X-D3(BJ) single points along a path, in PySCF (45 atoms): 4,219 s on 32 vCPUs (Intel Xeon).", "ωB97X-D3(BJ) saddle search and vibrations, and single points in four functionals, in PySCF (45 atoms): 51,873 s on 60 vCPUs (Intel Xeon).", "ωB97X-V relaxations and vibrations, and single points in four functionals, in PySCF (21 atoms): 2,650 s on 32 vCPUs (AMD EPYC)."]}